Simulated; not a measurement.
{"series": "Adsorption of pyridine on β-Si₃N₄(0001), beyond DFT", "what_changes": "how the surface is ended", "about": "These values are gathered from the members' own records, and the series may have further members that aren't given here. A pair of members is compared in the methods that have both. The methods disagree on it if two put it in opposite orders, each by more than any stated margin, and it's otherwise too close to tell if one is within that margin. Signs are counted likewise. A percentage is null where the mean size is within the margin. Agreement between methods doesn't show that they're right.", "quantities": [{"quantity": "adsorption energy, in eV", "methods_and_checks": ["Plane-wave PAW DFT, with one adsorbate in a periodic slab's cell. A learned potential proposed the poses, r²SCAN+rVV10 relaxed the best, and the other functionals took its lowest structure, which they relaxed again on metals and left as it was elsewhere, so another form may be lower in them. Each value is for the lowest structure found in which the adsorbate stays whole, counted from the clean slab and the free adsorbate, and is negative for binding. A member that reacted in every start, or in effect in its lowest structure, is missing. Reactions weren't searched for and no barrier was calculated, so a member with no remark on a lower product may be only metastable too. Members can also differ in their cell, as each one's coverage shows, and unlike surfaces in their slab's thickness and in how fully they're ended. The methods beyond DFT are single points on r²SCAN+rVV10's structures. The RPA takes the whole slab and PBEsol's orbitals, and rSE adds renormalised single excitations. A CCSD(T)-corrected value is RPA+rSE's on the slab, or failing that r²SCAN+rVV10's, plus CCSD(T)'s difference from it on a capped cluster."], "members": [{"member": "bare β-Si₃N₄(0001)", "note": "0.7 per nm²; N bonded to the surface's Si at 1.75 Å; counted from a metastable form of the clean slab; in r²SCAN+rVV10 its class is unchecked against measurements; in CCSD(T) its class is unchecked against measurements; a value beyond DFT has a doubt", "CCSD(T)-corrected": -5.04, "RPA+rSE": -4.87, "RPA": -4.91, "r²SCAN+rVV10": -4.9, "rev-vdW-DF2": -4.51, "RPBE-D3": -3.94, "HSE06-D3": -5.54, "ωB97M-V": -5.31}, {"member": "β-Si₃N₄(0001) with 6.0 F and 6.0 NH per nm²", "note": "0.7 per nm²; no bond to the surface; in r²SCAN+rVV10 its class is unchecked against measurements; in CCSD(T) its class is unchecked against measurements", "CCSD(T)-corrected": -0.44, "RPA+rSE": -0.45, "RPA": -0.38, "r²SCAN+rVV10": -0.5, "rev-vdW-DF2": -0.43, "RPBE-D3": -0.47, "HSE06-D3": -0.52, "ωB97M-V": -0.53}, {"member": "β-Si₃N₄(0001) with 6.0 NH₂ and 6.0 NH per nm²", "note": "0.7 per nm²; no bond to the surface; in r²SCAN+rVV10 its class is unchecked against measurements; in CCSD(T) its class is unchecked against measurements", "CCSD(T)-corrected": -0.37, "RPA+rSE": -0.38, "RPA": -0.31, "r²SCAN+rVV10": -0.42, "rev-vdW-DF2": -0.35, "RPBE-D3": -0.43, "HSE06-D3": -0.45, "ωB97M-V": -0.46}, {"member": "β-Si₃N₄(0001) with 6.0 OH and 6.0 NH per nm²", "note": "0.7 per nm²; hydrogen-bonded; counted from a metastable form of the clean slab; in r²SCAN+rVV10 its class is unchecked against measurements; in CCSD(T) its class is unchecked against measurements", "CCSD(T)-corrected": -0.7, "RPA+rSE": -0.72, "RPA": -0.64, "r²SCAN+rVV10": -0.79, "rev-vdW-DF2": -0.76, "RPBE-D3": -0.73, "HSE06-D3": -0.83, "ωB97M-V": -0.76}], "agreement": {"margin": 0.05, "all methods": {"on_each_member's_sign": {"agree": 4, "disagree": 0}, "on_each_pair's_order": {"agree": 5, "disagree": 0, "too_close_to_tell": 1}}, "RPA+rSE against CCSD(T)-corrected": {"on_each_member's_sign": {"agree": 4, "disagree": 0}, "on_each_pair's_order": {"agree": 6, "disagree": 0}, "mean_difference": 0.0325, "mean_absolute_difference_as_percent_of_the_mean_size": 3.2, "mean_absolute_difference_in_changes_between_members_as_percent_of_their_mean_size": 4.0}, "RPA against CCSD(T)-corrected": {"on_each_member's_sign": {"agree": 4, "disagree": 0}, "on_each_pair's_order": {"agree": 6, "disagree": 0}, "mean_difference": 0.0775, "mean_absolute_difference_as_percent_of_the_mean_size": 4.7, "mean_absolute_difference_in_changes_between_members_as_percent_of_their_mean_size": 1.5}, "r²SCAN+rVV10 against CCSD(T)-corrected": {"on_each_member's_sign": {"agree": 4, "disagree": 0}, "on_each_pair's_order": {"agree": 6, "disagree": 0}, "mean_difference": -0.015, "mean_absolute_difference_as_percent_of_the_mean_size": 5.2, "mean_absolute_difference_in_changes_between_members_as_percent_of_their_mean_size": 4.9}, "rev-vdW-DF2 against CCSD(T)-corrected": {"on_each_member's_sign": {"agree": 4, "disagree": 0}, "on_each_pair's_order": {"agree": 6, "disagree": 0}, "mean_difference": 0.125, "mean_absolute_difference_as_percent_of_the_mean_size": 9.5, "mean_absolute_difference_in_changes_between_members_as_percent_of_their_mean_size": 12.5}, "RPBE-D3 against CCSD(T)-corrected": {"on_each_member's_sign": {"agree": 4, "disagree": 0}, "on_each_pair's_order": {"agree": 5, "disagree": 0, "too_close_to_tell": 1}, "mean_difference": 0.245, "mean_absolute_difference_as_percent_of_the_mean_size": 18.6, "mean_absolute_difference_in_changes_between_members_as_percent_of_their_mean_size": 24.4}, "HSE06-D3 against CCSD(T)-corrected": {"on_each_member's_sign": {"agree": 4, "disagree": 0}, "on_each_pair's_order": {"agree": 6, "disagree": 0}, "mean_difference": -0.198, "mean_absolute_difference_as_percent_of_the_mean_size": 12.1, "mean_absolute_difference_in_changes_between_members_as_percent_of_their_mean_size": 9.2}, "ωB97M-V against CCSD(T)-corrected": {"on_each_member's_sign": {"agree": 4, "disagree": 0}, "on_each_pair's_order": {"agree": 6, "disagree": 0}, "mean_difference": -0.127, "mean_absolute_difference_as_percent_of_the_mean_size": 7.8, "mean_absolute_difference_in_changes_between_members_as_percent_of_their_mean_size": 4.4}}}]}